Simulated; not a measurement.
{"material": "amorphous Al₄₁Si₃₈Y₂₁ oxide", "family": "silicate, aluminate and oxynitride glasses", "design": {"Al": 41, "Mg": 0, "Sr": 0, "La": 0, "Y": 21, "Sc": 0, "Ta": 0, "Ti": 0, "nitrogen": 0}, "nominal_atomic_percent": {"Al": 15.24, "Si": 14.13, "Y": 7.81, "O": 62.83}, "method": "One small cell of this glass, which a learned potential quenched from the melt. r²SCAN in the DFT code relaxed the atoms without spin, in a cell whose volume the potential had set, and HSE06 was run on the result. A gap lies between a cell's highest filled and lowest empty levels at Γ, so tail and defect states count. The formation energy is from the elements' crystals and O₂ and N₂ molecules, with no correction. The quench is many orders of magnitude faster than any real melt's, and the glass has no hydrogen or pores, so a deposited film may be denser or lighter. This composition may crystallise or unmix when it is really melted.", "check_against_measurements": "None of these values has been checked against measurements.", "atoms_in_the_cell": {"Al": 12, "O": 49, "Si": 11, "Y": 6}, "shows_crystalline_order": false, "formation_energy_ev_per_atom": -3.186, "r2scan_gap_ev": 4.794, "hse06_gap_ev": 5.898, "relaxation": {"converged": true, "steps": 6, "energy_change_ev": -0.082, "largest_force_left_ev_per_angstrom": 0.045}, "structure_from_the_learned_potential": {"cubic_cell_side_angstrom": 10.116, "positions_angstrom": {"Al": [[4.58, 5.122, 0.493], [3.284, 6.846, 8.555], [0.154, 7.604, 3.088], [9.458, 10.006, 4.075], [7.255, 8.448, 2.181], [4.237, 1.777, 8.263], [5.544, 7.521, 4.69], [8.459, 3.397, 2.375], [2.692, 7.427, 1.52], [9.635, 3.683, 9.503], [3.058, 0.392, 0.586], [4.063, 9.243, 6.764]], "O": [[2.755, 2.634, 7.794], [1.052, 4.358, 9.045], [8.843, 3.753, 4.029], [4.467, 1.15, 9.947], [0.903, 7.472, 1.468], [8.532, 7.112, 7.921], [9.371, 0.636, 5.67], [6.996, 2.36, 2.232], [4.937, 0.591, 7.144], [4.972, 5.801, 4.648], [1.649, 7.599, 8.481], [7.903, 3.333, 9.113], [3.267, 3.898, 3.824], [7.031, 0.474, 4.193], [3.548, 6.598, 0.21], [5.275, 2.767, 5.087], [0.167, 6.058, 3.864], [7.518, 2.998, 6.502], [3.188, 5.297, 7.818], [9.689, 2.936, 1.108], [0.888, 8.997, 3.95], [9.698, 1.218, 2.938], [8.977, 5.318, 10.086], [7.779, 0.555, 8.551], [4.639, 1.349, 3.074], [6.577, 10.066, 1.654], [6.748, 7.57, 5.964], [10.102, 9.443, 8.246], [6.662, 5.224, 7.273], [7.687, 4.95, 2.137], [2.28, 10.07, 9.238], [3.006, 6.585, 3.036], [5.622, 2.88, 8.343], [2.73, 1.566, 4.808], [4.303, 8.012, 7.891], [9.535, 0.464, 0.401], [10.06, 2.033, 8.446], [6.218, 5.371, 10.045], [4.862, 4.886, 2.174], [2.266, 9.629, 6.694], [4.348, 8.749, 5.105], [3.22, 9.11, 1.666], [0.597, 4.063, 5.766], [3.556, 3.872, 9.959], [7.814, 7.381, 0.858], [6.007, 7.746, 3.075], [8.752, 8.601, 3.129], [1.816, 1.313, 1.47], [8.474, 5.646, 5.643]], "Si": [[1.614, 9.193, 8.103], [7.627, 6.521, 6.79], [3.956, 2.47, 4.234], [0.225, 1.419, 1.492], [6.285, 1.011, 2.891], [3.963, 5.339, 3.412], [7.558, 5.739, 0.734], [9.363, 0.641, 8.883], [9.741, 4.91, 4.833], [2.596, 4.065, 8.662], [6.93, 3.707, 7.852]], "Y": [[9.797, 7.272, 9.602], [0.962, 2.045, 6.289], [2.902, 9.703, 3.8], [6.719, 4.323, 4.8], [6.582, 1.607, 10.114], [7.134, 0.87, 6.318]]}}, "structure_relaxed_by_dft": {"cubic_cell_side_angstrom": 10.116, "positions_angstrom": {"Al": [[4.579, 5.119, 0.512], [3.311, 6.865, 8.554], [0.161, 7.606, 3.084], [9.456, 10.019, 4.06], [7.24, 8.419, 2.2], [4.24, 1.793, 8.272], [5.508, 7.493, 4.71], [8.472, 3.369, 2.386], [2.688, 7.415, 1.511], [9.664, 3.695, 9.502], [3.063, 0.382, 0.595], [4.054, 9.268, 6.773]], "O": [[2.768, 2.658, 7.791], [1.066, 4.393, 9.029], [8.808, 3.747, 4.051], [4.476, 1.144, 9.948], [0.899, 7.486, 1.454], [8.536, 7.125, 7.921], [9.368, 0.673, 5.645], [6.998, 2.334, 2.187], [4.929, 0.622, 7.133], [4.924, 5.778, 4.671], [1.667, 7.615, 8.512], [7.928, 3.31, 9.121], [3.235, 3.886, 3.816], [7.009, 0.486, 4.184], [3.543, 6.585, 0.208], [5.29, 2.756, 5.04], [0.142, 6.05, 3.855], [7.508, 3.002, 6.517], [3.219, 5.318, 7.817], [9.717, 2.961, 1.106], [0.889, 9.02, 3.939], [9.634, 1.244, 2.909], [8.974, 5.322, 10.07], [7.805, 0.549, 8.5], [4.629, 1.355, 3.044], [6.551, 10.036, 1.665], [6.726, 7.515, 5.967], [10.113, 9.453, 8.235], [6.668, 5.213, 7.321], [7.693, 4.918, 2.128], [2.266, 10.101, 9.248], [2.99, 6.599, 3.046], [5.653, 2.858, 8.383], [2.743, 1.557, 4.788], [4.312, 8.059, 7.918], [9.501, 0.503, 0.377], [10.081, 2.046, 8.425], [6.212, 5.381, 10.055], [4.851, 4.898, 2.196], [2.261, 9.658, 6.712], [4.344, 8.753, 5.118], [3.243, 9.097, 1.667], [0.608, 4.057, 5.751], [3.56, 3.869, 9.957], [7.831, 7.356, 0.884], [6.014, 7.71, 3.109], [8.749, 8.61, 3.128], [1.798, 1.273, 1.49], [8.483, 5.623, 5.677]], "Si": [[1.623, 9.199, 8.121], [7.632, 6.499, 6.814], [3.951, 2.473, 4.201], [0.211, 1.429, 1.479], [6.277, 1.008, 2.877], [3.928, 5.335, 3.423], [7.564, 5.723, 0.736], [9.383, 0.655, 8.852], [9.73, 4.901, 4.835], [2.613, 4.09, 8.655], [6.943, 3.694, 7.88]], "Y": [[9.814, 7.259, 9.599], [0.998, 2.052, 6.289], [2.914, 9.686, 3.778], [6.697, 4.349, 4.821], [6.615, 1.544, 10.092], [7.121, 0.889, 6.296]]}}, "run_times": ["a learned potential's quench at 7 K/ps in LAMMPS, 4 melts to a run, 4 runs (398 to 401 atoms): 4,666 to 4,752 s each on 4 vCPUs (AMD EPYC).", "a learned potential's quench of 6 small cells in LAMMPS (78 atoms): 250 s on 4 vCPUs (AMD EPYC).", "r²SCAN relaxation, 6 runs (78 atoms): 32 to 46 s each on 16 vCPUs (AMD EPYC, Intel Xeon).", "r²SCAN single point, 6 runs (78 atoms): 7 to 11 s each on 16 vCPUs (AMD EPYC).", "HSE06 single point, 6 runs (78 atoms): 10 to 34 s each on 16 vCPUs (AMD EPYC, Intel Xeon)."]}